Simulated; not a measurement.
{"formula": "IrTa(PO4)3", "space_group": "P1", "property": "magnetic ground state among collinear orders", "method": {"name": "r²SCAN", "program": "The DFT code, and the DFT code for spin–orbit coupling, in r²SCAN's locally collinear form", "known_error": "On insulators without a U in our tests, it told rightly whether a magnet has a net moment or is an antiferromagnet in 124 of 135, missed measured ordered moments by 0.4 μB on average, and gave an order to 9 of 22 that really have none. Its competing phases and elements may have used one too. Put on one zero, their energies agreed within 0.13 meV per atom in nine of ten, but about one magnetic run in fifty ended in another state."}, "notes": ["The moments are spins alone, and a site's is that within a sphere whose radius is about 0.4 of its atom's shortest bond. That holds only a third to three quarters of a 4d or 5d ion's spin.", "A label such as Ir1 counts that element's sites, in the structure's order.", "The values with spin–orbit coupling rest on a further run, with no atom moved and the spins started along c. All the others leave it out.", "The ground state's two gaps alone don't show whether spin–orbit coupling has inverted the bands.", "The magnetic orders were compared without spin–orbit coupling, which is strong on Ir, and can change which is lowest."], "caution": "Some of these results are doubtful; see the notes after them.", "structure": {"cell": {"a": 8.419, "b": 8.425, "c": 8.858, "alpha": 61.61, "beta": 61.73, "gamma": 60.17}, "sites": [["Ir", "1a", 0, 0, 0], ["Ir", "1a", 0.496, 0.4962, 0.5128], ["Ta", "1a", 0.2155, 0.2123, 0.3587], ["Ta", "1a", 0.7098, 0.7076, 0.8758], ["P", "1a", 0.1148, 0.8123, 0.6957], ["P", "1a", 0.3146, 0.6114, 0.1933], ["P", "1a", 0.3784, 0.1136, 0.6955], ["P", "1a", 0.6116, 0.8832, 0.1934], ["P", "1a", 0.8145, 0.3767, 0.6947], ["P", "1a", 0.885, 0.3138, 0.1916], ["O", "1a", 0.0863, 0.2434, 0.2083], ["O", "1a", 0.1386, 0.8337, 0.8458], ["O", "1a", 0.155, 0.9752, 0.5192], ["O", "1a", 0.17, 0.8149, 0.1572], ["O", "1a", 0.1846, 0.1389, 0.8445], ["O", "1a", 0.2465, 0.4615, 0.212], ["O", "1a", 0.2479, 0.6146, 0.6799], ["O", "1a", 0.337, 0.5561, 0.3752], ["O", "1a", 0.3541, 0.1523, 0.5185], ["O", "1a", 0.4574, 0.2517, 0.6752], ["O", "1a", 0.4646, 0.0841, 0.2086], ["O", "1a", 0.5078, 0.5925, 0.0406], ["O", "1a", 0.5293, 0.9082, 0.7413], ["O", "1a", 0.5465, 0.7397, 0.3736], ["O", "1a", 0.5964, 0.8617, 0.0383], ["O", "1a", 0.616, 0.4565, 0.6755], ["O", "1a", 0.739, 0.3387, 0.3697], ["O", "1a", 0.8163, 0.8578, 0.1611], ["O", "1a", 0.8218, 0.5305, 0.7383], ["O", "1a", 0.8282, 0.1852, 0.8471], ["O", "1a", 0.8618, 0.1698, 0.1525], ["O", "1a", 0.8666, 0.5053, 0.0353], ["O", "1a", 0.9076, 0.8252, 0.7396], ["O", "1a", 0.9777, 0.3502, 0.5193]], "relaxed_in": "r²SCAN", "starting_structure": "a guess, made by putting other elements into another crystal's structure, and relaxing or resizing it with learned potentials"}, "values": {"magnetic_order": "ferromagnetic", "kind_of_order_is_decided_in_this_method": false, "net_moment_μB_per_formula_unit": 1.0, "magnetisation_T": 0.051, "site_moments_μB": {"Ir1": 0.47, "Ir2": 0.47, "O2": 0.05, "O8": 0.07, "O14": 0.04, "O16": 0.05, "O10": 0.03, "O21": 0.05, "O18": 0.03}, "with_spin_orbit": {"sizes_of_spin_moments_μB": {"Ir": {"from": 0.06, "to": 0.08}}, "net_spin_moment_μB_per_formula_unit": 0.13}, "without_it_on_the_same_k_points": {"sizes_of_spin_moments_μB": {"Ir": 0.47}, "net_spin_moment_μB_per_formula_unit": 1.0}, "list_of_orders_from_another_structure_or_filling": [{"order": "spins opposed in 1/3 of the Ir–Ir pairs at 6.16 Å", "energy_meV_per_magnetic_atom": -20}, {"order": "spins opposed in half of the Ir–Ir pairs at 6.16 Å", "energy_meV_per_magnetic_atom": -18.2}, {"order": "spins opposed in 2/3 of the Ir–Ir pairs at 6.16 Å", "energy_meV_per_magnetic_atom": -12.6}, {"order": "parallel spins", "energy_meV_per_magnetic_atom": 0}]}, "ground_state": {"method": "r²SCAN", "program": "The DFT code, and the DFT code for spin–orbit coupling, in r²SCAN's locally collinear form", "energy_above_hull_meV_per_atom": 6}, "notes_on_the_results": {"notes": ["By their coarse meshes of k-points, the list's energies can be several meV off.", "The crystal's structure is within 0.1 Å of space group R3.", "The crystal's relaxation began in space group R3c with 34 atoms in the primitive cell, and didn't keep that symmetry.", "The magnetic order is undecided, since the lowest states are too close to rank with confidence. One of them has opposed spins and no net moment, and the values are for another.", "This is the lowest state found from eight collinear starts. The list's distances and energies, per Ir, are from rougher runs with fewer k-points, on the structure to which parallel spins first relaxed. With the two compared states relaxed and with the full k-points, the best other state lies within 0.1 meV per Ir of it. The gap depends on the order: in r²SCAN and on the same k-points, another state, with opposed spins and no net moment, has a gap that is 0.08 eV wider. The list leaves out further states, from +80 up. In the list, the state at 0 is a metal.", "Parallel spins gain 136 meV per Ir on leaving the crystal's symmetry, under which the electrons share a degenerate level's orbitals equally. That comes from filling some of those orbitals rather than others, together with the distortion, and mostly from the filling if the atoms hardly move.", "The list is from before parallel spins gained 136 meV per Ir, so its differences hold much of that gain, and aren't couplings of the spins.", "Without a U, the gap in r²SCAN of a compound with moments on an open d shell can be several times too narrow.", "The two runs' gaps are 0.53 eV with the coupling and 0.39 eV without it. The gap with the coupling is given as it stands, so its difference from the ground state's own gap includes the change of PAW data. With the coupling, single spins ended up to 96° from their starting order and axis, so its changes include that.", "With spin–orbit coupling, Ir's spin density can point many ways within each atom, and r²SCAN has no unique form for that. The run with it takes the locally collinear form, which follows the spin's direction at each point. The gap and Ir's spin can depend strongly on that choice, and on the code. The projected form, which is the DFT code's default and takes only the spin along one axis, tends to give narrower gaps, and the multicollinear form wider ones. None is known to be the most accurate.", "The integral of the spin density's size, whatever its direction, is 1.04 μB per formula unit with the coupling and 1.07 without it."]}}